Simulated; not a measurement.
{"formula": "FrAuPuSe3", "space_group": "Cmcm", "property": "effective masses", "method": {"name": "r²SCAN+rVV10 without spin–orbit coupling or phonons, as the bare bands' conductivity masses, averaged over each edge's carriers at 300 K", "program": "The DFT code and BoltzTraP2 26.3.1", "known_error": "We have no test on magnets or on bands as narrow as its electrons', whose masses depend strongly on the functional, and whose real carriers often hop as small polarons."}, "notes": ["A carrier's mass is the harmonic mean over directions.", "The distance to the next band is the least at one k-point, among the states within 0.1 eV of the edge.", "The moments are held in their order, which a real crystal may have lost at 300 K. Another order, even of nearly the same energy, can halve or double a heavy mass.", "Values are capped at 50 mₑ. A heavier mass is only rough, and the interpolation's noise can make it far too light.", "In reality an actinide's 5f bands are much changed by spin–orbit coupling and by correlation, which are left out, so the figures for any edge that is made of them are only a rough guide.", "The remaining notes are on the crystal's structure and ground state.", "Nearly all the compounds of Fr from which the hull is built are copies of like elements' compounds, so a missing competing phase is likelier than usual.", "A partly filled 5f shell has several states in r²SCAN, and a calculation can end in one that is up to 0.1 eV per atom above the lowest, with another gap and another ranking of the magnetic orders.", "r²SCAN puts the filled 5f levels of plutonium too high and the empty ones too low, so the real gap may be much wider than r²SCAN's.", "r²SCAN+rVV10 can choose the wrong magnetic order, or give one to a crystal that really has none."], "caution": "Some of these results are doubtful; see the notes after them.", "structure": {"cell": {"a": 4.229, "b": 15.982, "c": 10.754}, "sites": [["Fr", "4c", 0, 0.2538, 0.25], ["Au", "4c", 0, 0.5455, 0.25], ["Pu", "4a", 0, 0, 0], ["Se", "4c", 0, 0.9422, 0.25], ["Se", "8f", 0, 0.3824, 0.5391]], "relaxed_in": "r²SCAN+rVV10", "starting_structure": "a guess, made by putting other elements into another crystal's structure, with its cell estimated from like compounds, by learned potentials and a fit to DFT's volumes"}, "values": {"electron_mass_mₑ": 9.0, "electron_masses_by_direction_mₑ": {"along a": 3.2, "along c": 46, "along b": "over 50"}, "electron_density_of_states_mass_mₑ": 7.5, "effective_density_of_conduction_states_at_300_K_per_cm3": 5.1e+20, "distance_to_the_next_conduction_band_of_its_spin_eV": 0.0, "hole_mass_mₑ": 1.9, "hole_masses_by_direction_mₑ": {"along c": 0.77, "along a": 3.6, "along b": "over 50"}, "hole_density_of_states_mass_mₑ": 2.9, "effective_density_of_valence_states_at_300_K_per_cm3": 1.2e+20, "distance_to_the_next_valence_band_of_its_spin_eV": 0.13}, "ground_state": {"method": "r²SCAN+rVV10", "program": "dft", "energy_above_hull_meV_per_atom": 0, "magnetic_order": "antiferromagnetic", "kind_of_order_is_decided_in_this_method": false}, "notes_on_the_results": {"notes": ["Electrons: 3.20 mₑ along a, 46.3 along c and over 9500 along b, with a harmonic mean of 8.99. Their density-of-states mass, with all bands and valleys, is 7.46 mₑ. At the edge's own wavevector, the next band of its spin lies 0.04 eV higher. Among the states within 0.1 eV of the edge, that vertical distance falls to zero.", "Holes: 0.77 mₑ along c, 3.63 along a and 14000 along b, with a harmonic mean of 1.91. Their density-of-states mass, with all bands and valleys, is 2.89 mₑ. At the edge's own wavevector, the next band of its spin lies 0.19 eV lower. Among the states within 0.1 eV of the edge, that vertical distance falls to about 0.13 eV.", "The gap of these bands, 0.18 eV, is well under HSE06's, 0.55, so their edges may be other states than the real ones, or have other shapes.", "The magnetic cell is twice as large as the crystal's primitive cell. That folds the bands, so the next band can be the same one, brought from another wavevector.", "The remaining notes are on the crystal's structure and ground state.", "The ground state's moments on plutonium are the spins alone, without the orbital moments that spin–orbit coupling brings. The real moments on plutonium, and their order, may be quite different, or they may vanish.", "The magnetic order is undecided, since the lowest states are too close to rank with confidence.", "The ground state's band edges weren't searched for again with spin–orbit coupling, so its gap with that may be too wide."]}, "run_times": {"this_property": ["r²SCAN+rVV10 single point with band energies, 6 runs (24 atoms, 60 k-points, spin-polarised): from 2.4 min (bands at 1 k-point) to 14 min (bands at 249 k-points) on 16 vCPUs (Intel Xeon), summing to 52 min.", "BoltzTraP2, band interpolation and Boltzmann transport (24 atoms, 24 bands, 369 irreducible k-points): 4 s on 4 vCPUs (Intel Xeon).", "Together these used 14 vCPU-hours."]}}